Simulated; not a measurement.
{"formula": "PdPt2Cu", "space_group": "Imma", "property": "Bader charges", "method": {"name": "r²SCAN, with Bader's analysis of the density", "program": "our DFT code", "known_error": "In our tests on over 100 crystals, our DFT code's and VASP's mean charges of an element differed by 0.01 e in the median, and by about 0.3 e at most, in perchlorates, where our DFT code's match a calculation with all the electrons."}, "notes": ["Sites are numbered by element in the order of the structure's list, and are given only where an element's atoms differ by 0.05 e or more.", "A Bader charge is not an oxidation state: in a salt it's usually smaller, and in an alloy it also counts how the atoms share the space.", "Our own script averages the atoms' charges, and gives any maximum of the density on a bond between two like atoms of a non-metal or metalloid to those atoms.", "Electrons between the atoms, as in an electride, count as an atom's unless the density has a maximum there.", "The values leave out spin–orbit coupling."], "values": {"mean_charges_e": {"Pd": 0.05, "Pt": -0.22, "Cu": 0.4}, "charges_of_unlike_sites_e": {"Pt1": -0.27, "Pt2": -0.17}, "mean_basin_volumes_Å3": {"Pd": 14.2, "Pt": 16.3, "Cu": 10.8}}, "structure": {"cell": {"a": 5.469, "b": 7.745, "c": 5.424}, "sites": [["Pd", "4a", 0, 0, 0], ["Pt", "4b", 0, 0, 0.5], ["Pt", "4c", 0.25, 0.25, 0.25], ["Cu", "4d", 0.25, 0.25, 0.75]], "relaxed_in": "r²SCAN", "starting_structure": "a guess, made by putting other elements into another crystal's structure, and relaxing or resizing it with learned potentials"}, "ground_state": {"method": "r²SCAN", "program": "our DFT code", "energy_above_hull_meV_per_atom": 0, "magnetic_order": "none"}, "run_times": {"this_property": ["Our DFT code, r²SCAN single point with Bader charges (8 atoms, 9×9×9 k-mesh): 26 s on 4 vCPUs (AMD EPYC)."]}}